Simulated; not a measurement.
{"material": "amorphous Si₇₁Al₂₉ oxide", "family": "silicate, aluminate and oxynitride glasses", "design": {"Al": 29, "Mg": 0, "Sr": 0, "La": 0, "Y": 0, "Sc": 0, "Ta": 0, "Ti": 0, "nitrogen": 0}, "nominal_atomic_percent": {"Si": 24.87, "Al": 10.16, "O": 64.97}, "method": "One small cell of this glass, which a learned potential quenched from the melt. r²SCAN in the DFT code relaxed the atoms without spin, in a cell whose volume the potential had set, and HSE06 was run on the result. A gap lies between a cell's highest filled and lowest empty levels at Γ, so tail and defect states count. The formation energy is from the elements' crystals and O₂ and N₂ molecules, with no correction. The quench is many orders of magnitude faster than any real melt's, and the glass has no hydrogen or pores, so a deposited film may be denser or lighter. This composition may crystallise or unmix when it is really melted.", "check_against_measurements": "None of these values has been checked against measurements.", "atoms_in_the_cell": {"Al": 8, "O": 52, "Si": 20}, "shows_crystalline_order": false, "formation_energy_ev_per_atom": -2.935, "r2scan_gap_ev": 5.182, "hse06_gap_ev": 6.283, "relaxation": {"converged": true, "steps": 9, "energy_change_ev": -0.107, "largest_force_left_ev_per_angstrom": 0.055}, "structure_from_the_learned_potential": {"cubic_cell_side_angstrom": 10.487, "positions_angstrom": {"Al": [[9.293, 0.01, 2.313], [1.288, 9.122, 6.379], [7.319, 0.557, 6.997], [1.552, 1.42, 5.313], [0.755, 6.477, 2.107], [7.213, 7.808, 8.688], [2.747, 4.019, 6.316], [2.678, 6.854, 0.311]], "O": [[9.41, 1.608, 2.968], [0.292, 6.234, 7.457], [9.644, 6.015, 1.83], [2.896, 0.315, 5.163], [2.343, 6.651, 9.144], [5.616, 3.905, 7.843], [1.73, 2.547, 6.626], [1.183, 6.585, 3.731], [8.212, 4.005, 8.375], [2.014, 5.403, 1.216], [6.337, 2.072, 1.527], [7.737, 4.194, 2.007], [2.535, 5.637, 5.774], [2.429, 1.225, 8.577], [6.386, 4.145, 10.301], [4.704, 9.078, 4.216], [8.178, 10.165, 5.809], [8.347, 6.341, 6.348], [4.231, 3.39, 5.747], [7.827, 10.326, 1.421], [0.213, 10.182, 1.378], [2.068, 4.318, 7.981], [1.706, 9.281, 7.993], [6.652, 9.461, 7.891], [8.33, 1.297, 8.157], [6.053, 7.642, 2.462], [4.136, 7.552, 0.752], [2.436, 9.91, 0.062], [9.462, 9.338, 3.639], [0.003, 2.583, 8.638], [6.708, 4.364, 5.538], [3.861, 6.71, 3.711], [6.275, 1.782, 6.351], [2.389, 8.326, 5.175], [10.141, 8.306, 6.08], [0.373, 5.02, 9.839], [8.5, 2.56, 0.009], [6.116, 0.655, 9.926], [7.961, 5.982, 3.84], [1.254, 2.375, 3.933], [2.495, 9.623, 2.757], [6.64, 6.204, 8.641], [6.065, 6.984, 5.143], [4.166, 9.732, 8.69], [2.104, 3.111, 10.062], [6.221, 8.505, 10.114], [1.426, 7.836, 1.178], [0.461, 3.307, 1.579], [0.397, 0.042, 5.635], [9.753, 4.113, 3.703], [8.895, 7.865, 8.397], [5.256, 9.958, 1.51]], "Si": [[9.508, 9.65, 5.179], [8.894, 2.588, 8.892], [5.243, 7.57, 3.888], [5.671, 9.833, 9.147], [7.251, 5.856, 5.258], [2.492, 6.686, 4.602], [5.719, 3.288, 6.325], [1.611, 9.483, 1.369], [7.257, 3.237, 0.83], [1.234, 4.118, 0.451], [3.179, 9.56, 4.22], [6.446, 0.531, 1.066], [1.624, 2.652, 8.476], [6.728, 4.614, 8.777], [1.257, 5.627, 8.589], [2.615, 10.176, 8.958], [8.79, 5.088, 2.813], [5.42, 8.37, 1.152], [9.501, 7.132, 7.118], [10.467, 2.791, 3.061]]}}, "structure_relaxed_by_dft": {"cubic_cell_side_angstrom": 10.487, "positions_angstrom": {"Al": [[9.288, 0.006, 2.326], [1.367, 9.271, 6.312], [7.339, 0.545, 6.972], [1.495, 1.444, 5.312], [0.734, 6.474, 2.103], [7.239, 7.804, 8.682], [2.749, 4.019, 6.332], [2.662, 6.856, 0.313]], "O": [[9.409, 1.597, 2.994], [0.275, 6.215, 7.439], [9.621, 6.016, 1.833], [2.739, 0.169, 5.29], [2.298, 6.669, 9.147], [5.61, 3.888, 7.903], [1.711, 2.563, 6.621], [1.176, 6.502, 3.727], [8.206, 3.953, 8.367], [1.976, 5.409, 1.204], [6.341, 2.064, 1.528], [7.807, 4.109, 2.034], [2.571, 5.628, 5.765], [2.468, 1.26, 8.563], [6.446, 4.177, 10.336], [4.696, 9.106, 4.216], [8.11, 10.09, 5.764], [8.336, 6.44, 6.315], [4.234, 3.372, 5.796], [7.801, 10.29, 1.46], [0.209, 10.218, 1.364], [2.081, 4.329, 7.998], [1.741, 9.328, 7.957], [6.644, 9.451, 7.897], [8.39, 1.249, 8.116], [6.042, 7.669, 2.452], [4.132, 7.559, 0.73], [2.421, 9.917, 0.05], [9.508, 9.328, 3.642], [0.017, 2.566, 8.648], [6.702, 4.4, 5.612], [3.849, 6.738, 3.686], [6.288, 1.787, 6.379], [2.372, 8.277, 5.137], [10.202, 8.352, 6.085], [0.347, 5.001, 9.824], [8.483, 2.497, 10.471], [6.188, 0.661, 9.906], [7.95, 5.946, 3.829], [1.293, 2.353, 3.891], [2.474, 9.669, 2.767], [6.68, 6.197, 8.63], [6.058, 6.99, 5.111], [4.183, 9.762, 8.721], [2.102, 3.112, 10.082], [6.241, 8.503, 10.112], [1.428, 7.851, 1.207], [0.412, 3.311, 1.564], [0.297, 0.127, 5.654], [9.802, 4.109, 3.724], [8.922, 7.898, 8.389], [5.23, 9.971, 1.445]], "Si": [[9.49, 9.656, 5.179], [8.899, 2.547, 8.878], [5.233, 7.59, 3.869], [5.694, 9.842, 9.154], [7.248, 5.867, 5.255], [2.487, 6.649, 4.579], [5.725, 3.295, 6.382], [1.595, 9.502, 1.369], [7.284, 3.209, 0.837], [1.202, 4.114, 0.448], [3.146, 9.525, 4.221], [6.456, 0.533, 1.052], [1.628, 2.664, 8.495], [6.753, 4.599, 8.797], [1.226, 5.626, 8.597], [2.631, 10.21, 8.96], [8.817, 5.051, 2.832], [5.41, 8.381, 1.136], [9.524, 7.18, 7.097], [10.472, 2.778, 3.054]]}}, "run_times": ["a learned potential's quench at 7 K/ps in LAMMPS, 4 melts to a run, 4 runs (397 to 402 atoms): 3,166 to 5,035 s each on 4 vCPUs (AMD EPYC).", "a learned potential's quench of 6 small cells in LAMMPS (80 atoms): 166 s on 4 vCPUs (AMD EPYC).", "r²SCAN relaxation, 6 runs (80 atoms): 18 to 46 s each on 16 vCPUs (AMD EPYC).", "r²SCAN single point, 6 runs (80 atoms): 5 to 23 s each on 16 vCPUs (AMD EPYC, Intel Xeon).", "HSE06 single point, 6 runs (80 atoms): 12 to 44 s each on 16 vCPUs (AMD EPYC, Intel Xeon)."]}